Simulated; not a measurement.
{"title": "Electromigration barriers: the Re interstitial in Al6Re", "crystal": {"formula": "Al6Re", "structure": "space group Cmcm", "space group": "Cmcm (63)", "r²SCAN conventional cell's edges in Å, and its angles": [7.59, 6.573, 8.999, 90.0, 90.0, 90.0]}, "method": "Plane-wave PAW DFT in our DFT code, in a periodic cell of 224 sites, at the perfect crystal's lattice at 0 K, with no spin–orbit coupling or zero-point energy. The learned potential PET-MAD proposed the starting structures, and gives none of the values. Structures and vibrations are r²SCAN's, without spin, with 0.25 eV of Gaussian smearing and k-points about 0.24 Å⁻¹ apart. Energies are single points on an interpolated mesh that is three times as fine, extrapolated from 0.15 eV of smearing to none, each with a search for lower electronic and magnetic states at 0.35 Å⁻¹. PBEsol and RPBE take those structures, scaled to their own volumes of the crystal. The smooth cutoff's middle is 420 eV in r²SCAN and 360 eV in the others. Each energy is corrected to zero pressure, by r²SCAN's stress and bulk modulus. In our usual cell, of 112 sites, the defect came too near its own image, so the whole search was repeated in this wider one. The runs below include every cell's, and our tests of size began from the usual cells. The chemical potentials come from a bulk cell of 112 sites, with this defect's own free energy taken from the wider one. The vibrations of form 2, form 3, the saddle of hop 10, the saddle of hop 12, the saddle of hop 13 and the saddle of hop 14 were run separately, in 244 minutes on an H100, and aren't among its listed runs.", "lab_check": "This method missed its lab check. The main method differed from the measured values of 12 energies of vacancies' formation and migration by 12% on average; 5 elements' activation energies of self-diffusion by 3% on average; 5 elements' diffusion coefficients at high temperatures by a factor of 6.9 on average (all too low); 7 tracers' activation energies in compounds by 27% on average (5 too high); and 4 tracers' diffusion coefficients in compounds by a factor of 110 on average (all too low). Those are in Al, Co, Cu, Mo, MoSi2, Ni2Si, Ni3Al, NiAl, TiAl and W, and we found no firm value for Ru, Rh or Ir. Only the compounds' tracers were outside our limits. Compounds were taken as exactly stoichiometric, though a slight excess of one element can move their energies by more than these misses.", "our_tests": "In r²SCAN, in five or six crystals of high symmetry, cells of over twice the size moved 24 single defects' formation energies by 2% on average (0.13 eV at most), and 10 vacancies' barriers by 2% (0.08 eV). One of those cells' 9 searches for an interstitial missed its lowest form, by 0.2 eV. Denser k-points moved such energies by under 1% on average, and prefactors by up to threefold. A second search, on another potential, repeated 20 of 20 defects' barriers, and VASP's single points differed on 13 by under 1% on average (0.04 eV at most). A search can still miss a lower form or route. ", "about": "As this defect travels it carries 1 Re atom with it. A migration barrier is the highest saddle of the lowest route found on which the defect advances without end, over the lowest form that has the same atoms, which needn't lie on that route. How much it carries depends on its number too, so the activation energy adds its formation energy, with atoms taken from or given to the bulk. That is an effective energy at 300 °C, with the chemical potentials that the bulk's single defects set at the exact composition. Rates are from classical harmonic transition-state theory, with the forms in equilibrium with each other, and are poor for barriers under about 0.15 eV. All methods use r²SCAN's vibrations of all the free atoms, in which any mode under 1.0 THz counts as that, but for a saddle's unstable one. Diffusion is that of a walk on the listed hops. A hop with no prefactor of its own takes that of r²SCAN's limiting one, and a form with no vibrations of its own takes the entropy of r²SCAN's lowest. The walk's count of parallel paths can be threefold off. The temperatures stand for a working chip, an accelerated test and the hottest step in making its wiring, at zero pressure. The current's force isn't calculated here. Lengths are in Å, volumes in Å³, charges in e and moments in μB. Bader charges are rough, and are left out where the program found their basins unstable.", "search": {"about": "The potential tried the extra atom's hops, alone and in exchange with a neighbour. The defect could have at most two further misplaced atoms or empty sites, within about 5 Å. It sought no saddle over 7 eV. r²SCAN screened the likely hops by single points, and refined the lowest routes by climbing-image elastic bands.", "on the potential": {"forms": 35, "elastic bands": 1773}, "in r²SCAN": {"single points": 56, "relaxations": 22, "elastic bands": 32}}, "effective formation energy of its lowest form, eV": {"r²SCAN": 2.77, "PBEsol": 2.63, "RPBE": 2.67, "spread": "0.14 eV, or 5% of their mean size"}, "supercell": [[0.0, -13.1459, -8.9986], [0.0, 13.1459, -8.9986], [15.1801, 0.0, 8.9986]], "perfect crystal, in r²SCAN": {"Al": {}, "Re": {}}, "forms, with energies over each method's lowest": [{"form": 1, "energy, eV": {"r²SCAN": 0.0, "PBEsol": 0.0, "RPBE": 0.0}, "in r²SCAN": {"parts": [{"part": "Re interstitial", "neighbours": {"Al": "1 at 2.39, 1 at 2.43, 2 at 2.51, 2 at 2.55, 2 at 2.63", "Re": "1 at 2.83"}}], "dumbbell": "Re and Al share Al's site, 2.43 Å apart along about ⟨01-2⟩.", "other atoms far off any site, with that distance": [["Al", 0.99], ["Al", 0.98]], "structure": {"elements, in order": "Al192Re33", "positions": [[2.4661, 6.6466, -9.0089], [5.1892, 6.7249, -4.4311], [5.1232, 6.6464, -9.0088], [2.4019, 6.727, -4.4304], [3.7949, 9.0208, -8.0454], [3.7935, 4.7365, -0.1046], [3.7952, 8.9967, -5.403], [5.2395, 4.618, -7.0033], [2.4178, -4.5975, -11.2928], [2.3492, 4.6173, -7.0045], [5.1732, -4.5978, -11.2929], [2.4348, -0.1162, -8.9964], [5.1209, -0.0875, -4.5049], [5.155, -0.116, -8.9965], [2.4687, -0.0853, -4.5048], [3.7945, -2.4518, -3.6093], [3.7946, 2.1719, -8.3873], [3.7942, -2.4777, -0.9358], [3.7937, 2.3428, -5.5343], [5.1819, -1.9438, -6.7245], [2.3762, 1.7607, -2.0911], [2.4076, -1.9434, -6.7239], [5.2228, 1.746, -2.0864], [2.4565, -0.0769, 0.0317], [5.1258, 0.0485, -13.4817], [5.1326, -0.0813, 0.0335], [2.4639, 0.0481, -13.4818], [3.7952, -2.3648, -12.6349], [3.7951, -10.8366, -8.2605], [3.795, -2.4592, -9.953], [3.7947, -10.6795, -5.4724], [5.1638, 11.2244, -6.7063], [2.4316, 1.9218, -11.1924], [2.4256, 11.2248, -6.7079], [5.1581, 1.922, -11.1924], [6.2942, 3.1978, -9.0023], [8.8548, 3.3055, -4.4926], [8.945, 3.2708, -9.0029], [6.1305, 3.5529, -4.4957], [7.543, 0.9326, -3.6513], [7.6139, 5.6872, -8.1375], [7.6239, 0.8585, -0.9293], [7.6271, 5.7713, -5.4777], [8.967, 1.3628, -6.7395], [6.2238, 5.2825, -2.0775], [6.2341, 1.3528, -6.7513], [8.9586, 5.205, -2.2434], [6.2324, 3.2779, 0.0251], [8.9272, -9.8655, -4.4922], [8.8996, 3.2934, -0.01], [6.2582, -9.8625, -4.4816], [7.594, 0.88, -12.597], [7.541, -7.4513, -8.1133], [7.6039, 0.8364, -9.9223], [7.6034, -7.4448, -5.4132], [8.9608, 1.3616, 2.2606], [6.2189, -7.9426, -2.2306], [6.2148, 1.3733, 2.248], [8.963, -7.938, -2.2538], [10.0582, 6.5415, 0.0055], [12.7075, -6.5505, -4.5021], [12.7049, 6.5848, -0.004], [10.0512, -6.5569, -4.5], [11.4045, -8.9832, -3.6039], [11.3779, -4.1523, -8.107], [11.4003, -9.0021, -0.9216], [11.3868, -4.1444, -5.4185], [12.7367, 4.6547, 2.2528], [10.0103, -4.6487, -2.2481], [10.0087, 4.6567, 2.2437], [12.7339, -4.6313, -2.2462], [13.8511, 9.8711, -0.0032], [1.3164, -3.3029, -13.5014], [1.3344, 9.8687, -9.0033], [13.8406, -3.2878, -4.5049], [-0.0327, -5.7249, -12.5459], [-0.0002, -0.8567, -17.0779], [-0.0855, -5.6607, -9.8811], [-0.0019, -0.8711, -14.3956], [1.3679, 7.9516, -6.7712], [13.797, -1.3554, -2.2692], [13.7956, 7.9545, 2.2236], [1.3678, -1.3648, -11.2712], [2.4031, -6.2073, -9.0267], [5.1274, -6.6549, -4.5082], [5.1861, -6.2061, -9.0253], [2.4622, -6.6546, -4.5082], [3.7948, 4.0858, -12.5066], [3.7943, -4.0563, -7.9675], [3.7946, 4.2743, -9.7396], [3.795, -4.2772, -5.3116], [5.1925, -8.5335, -6.702], [2.4203, -4.6628, -2.2919], [2.3965, -8.5335, -6.7021], [5.1691, -4.6625, -2.2918], [6.2583, -3.3197, -8.9943], [8.9243, -3.3078, -4.5036], [8.9263, -3.2357, -9.0031], [6.2633, -3.2888, -4.4979], [7.5785, -5.7104, -3.5956], [7.603, -0.8648, -8.0653], [7.5931, -5.6882, -0.9062], [7.6054, -0.8923, -5.3751], [8.9628, -5.2123, -6.7834], [6.2325, -1.3732, -2.2432], [6.236, -5.2207, -6.6718], [8.9546, -1.353, -2.2775], [6.2548, -3.2756, -0.0047], [8.9296, 9.8579, -4.5049], [8.9186, -3.2741, -0.0033], [6.2738, 9.8427, -4.5025], [7.6232, 7.4211, -3.5456], [7.5899, -0.8573, 0.9199], [7.6773, 7.4892, -0.8783], [7.5916, -0.8713, 3.6021], [8.9743, 7.9548, -6.7758], [6.2221, -1.3644, -11.271], [6.2217, 7.9517, -6.7713], [8.9729, -1.3548, -11.2681], [10.0603, -0.0013, -9.0021], [12.709, 0.007, -4.5013], [12.7163, 0.0078, -9.0029], [10.0467, 0.0208, -4.4964], [11.3797, -2.4065, -3.6024], [11.4021, 2.4239, -8.0881], [11.3718, -2.4058, -0.9143], [11.3659, 2.4194, -5.4011], [12.7563, -1.9187, -6.7506], [9.9878, 1.9387, -2.2708], [10.02, -1.9194, -6.7363], [12.7442, 1.9259, -2.2566], [10.0542, 0.007, -0.0042], [12.7233, 0.02, 4.5019], [12.7097, -0.0002, -0.0035], [10.0609, 0.0072, 4.4974], [11.3899, 10.7393, -3.6023], [11.3669, 2.4241, 0.9111], [11.3988, 10.7404, -0.914], [11.4039, 2.4193, 3.5981], [12.7499, -1.9194, 2.2613], [10.0259, -11.2198, -2.2562], [10.0135, -1.9188, 2.2485], [12.7818, -11.2079, -2.2713], [13.8247, 3.2697, -0.0042], [1.4609, 3.5482, -4.4922], [1.2951, 3.1971, -9.0024], [13.9151, 3.3062, 4.5061], [0.0487, 0.9336, -3.6523], [-0.0248, 5.6871, -8.137], [-0.0308, 0.8572, -0.9319], [-0.0353, 5.7695, -5.4769], [1.3551, 1.3521, -6.7509], [13.8151, -7.9391, -2.2423], [13.8025, 1.3624, 2.2599], [1.3788, -7.8762, -11.0846], [10.065, -6.5619, -0.0041], [12.7186, 6.5888, -4.5001], [12.7119, -6.6027, 0.0051], [10.0627, 6.5965, -4.5023], [11.3659, 4.1626, -3.6043], [11.3916, -4.1522, 0.8916], [11.3706, 4.1433, -0.9217], [11.3832, -4.1442, 3.5799], [12.761, 4.6569, -6.756], [10.0364, 8.515, -2.2453], [10.0332, 4.6548, -6.7461], [12.7596, 8.4971, -2.2483], [13.8441, -3.239, -0.0046], [1.3261, -3.2901, -4.4982], [1.3313, -3.32, -8.9945], [13.8452, -3.3074, 4.4948], [0.011, 7.4355, -12.5944], [-0.0135, -0.8653, -8.0656], [-0.0035, 7.4571, -9.9052], [-0.0156, -0.8925, -5.3749], [1.3538, -5.2209, -6.6718], [13.8152, -1.3533, 6.7213], [13.807, -5.2125, 2.2161], [1.3564, -1.3732, -2.244], [13.8699, -9.8541, -0.0098], [1.3314, 3.2832, -13.4803], [1.3561, -9.8697, -8.9733], [13.8426, 3.2802, -4.4923], [-0.0042, 0.8797, -12.5971], [0.0481, -7.4508, -8.1127], [-0.0139, 0.8359, -9.9227], [-0.0138, -7.445, -5.413], [1.3747, 1.3733, -15.7488], [13.807, 5.2076, -2.2536], [13.8088, 1.3614, -6.7379], [1.3708, 5.2031, -11.2293], [3.8218, 3.8515, -2.6629], [3.7946, 6.8599, -6.7333], [3.7967, 6.3308, -2.2115], [3.7951, 0.2382, -6.7586], [3.7936, -0.348, -2.2538], [3.7948, -12.8709, -6.7225], [3.7949, -0.2818, -11.2404], [7.6278, 3.5721, -6.7607], [7.5278, 3.0295, -2.2531], [7.6034, -9.5819, -6.7421], [7.5881, 3.0051, -11.2353], [11.3741, -6.2858, -6.753], [11.3821, -6.8512, -2.2503], [0.0038, -3.0033, -15.7476], [-0.0185, -3.5482, -11.2564], [3.7947, -6.3365, -6.8015], [3.7948, 6.2856, -11.2572], [7.5969, -3.0132, -6.7451], [7.5928, -3.5677, -2.2555], [7.586, -3.0035, 2.2499], [7.6088, 9.5983, -2.2576], [11.3851, 0.2845, -6.7504], [11.3728, -0.2715, -2.2549], [11.3843, 0.2845, 2.2481], [11.3973, 12.8743, -2.255], [-0.0385, 3.5715, -6.7609], [0.0593, 3.0284, -2.2525], [11.3956, -6.2857, 2.2455], [11.3879, 6.2946, -2.2503], [-0.0072, -3.0135, -6.7452], [-0.0033, 9.5779, -11.2542], [-0.0142, -9.5819, -6.742], [0.0016, 3.0048, -11.2354], [3.7935, 4.6602, -4.9561]]}}}, {"form": 2, "energy, eV": {"r²SCAN": 0.0, "PBEsol": 0.04, "RPBE": 0.07}, "in r²SCAN": {"parts": [{"part": "Re interstitial", "neighbours": {"Al": "1 at 2.48, 3 at 2.50, 2 at 2.60, 2 at 2.62, 1 at 2.96", "Re": "1 at 2.97"}}], "dumbbell": "Re and Al share Al's site, 2.48 Å apart.", "other atoms far off any site, with that distance": [["Al", 1.04], ["Al", 0.97], ["Al", 0.79], ["Al", 0.7]], "its vibrations' entropy over form 1's, with thermal expansion, in k": -1.3, "its share of these defects at 300 °C": 0.18}}, {"form": 3, "energy, eV": {"r²SCAN": 0.03, "PBEsol": 0.12, "RPBE": 0.13}, "in r²SCAN": {"parts": [{"part": "Re interstitial", "neighbours": {"Al": "1 at 2.39, 1 at 2.49, 2 at 2.56, 1 at 2.58, 1 at 2.60, 1 at 2.62, 1 at 2.68, 1 at 2.98", "Re": "1 at 3.05"}}], "dumbbell": "Re and Al share Al's site, 2.49 Å apart along about ⟨112⟩.", "other atoms far off any site, with that distance": [["Al", 1.38], ["Al", 1.07]], "its vibrations' entropy over form 1's, with thermal expansion, in k": 0.1, "its share of these defects at 300 °C": 0.45}}, {"form": 4, "energy, eV": {"r²SCAN": 0.33, "PBEsol": 0.45, "RPBE": 0.46}, "in r²SCAN": {"parts": [{"part": "Re interstitial", "neighbours": {"Al": "2 at 2.46, 2 at 2.50, 1 at 2.54, 1 at 2.63, 1 at 2.79, 1 at 2.87, 1 at 3.00"}}], "dumbbell": "Re and Al share Al's site, 2.46 Å apart.", "other atoms far off any site, with that distance": [["Al", 1.43], ["Al", 1.0], ["Al", 0.67], ["Al", 0.61]]}}, {"form": 5, "energy, eV": {"r²SCAN": 0.37, "PBEsol": 0.51, "RPBE": 0.53}, "in r²SCAN": {"parts": [{"part": "Re interstitial", "neighbours": {"Al": "1 at 2.47, 2 at 2.49, 1 at 2.51, 1 at 2.54, 1 at 2.62, 1 at 2.79, 1 at 2.89, 1 at 2.99"}}], "dumbbell": "Re and Al share Al's site, 2.47 Å apart.", "other atoms far off any site, with that distance": [["Al", 1.42], ["Al", 0.98], ["Al", 0.87], ["Al", 0.69]]}}, {"form": 6, "energy, eV": {"r²SCAN": 0.53, "PBEsol": 0.51, "RPBE": 0.48}, "in r²SCAN": {"parts": [{"part": "Re on Al's site", "site's multiplicity and symmetry": "8, m.."}, {"part": "Al interstitial", "neighbours": {"Al": "1 at 2.39, 2 at 2.53, 1 at 2.76, 1 at 2.80, 2 at 2.82", "Re": "1 at 2.43, 1 at 2.59"}}], "dumbbell": "Al and Al share Al's site, 2.39 Å apart.", "the parts' distances from each other, from an antisite's lattice site": [2.17], "other atoms far off any site, with that distance": [["Al", 0.98], ["Al", 0.64]]}}, {"form": 7, "energy, eV": {"r²SCAN": 0.8, "PBEsol": 0.83, "RPBE": 0.83}, "in r²SCAN": {"parts": [{"part": "Re on Al's site", "site's multiplicity and symmetry": "8, 2.."}, {"part": "Al interstitial", "neighbours": {"Al": "1 at 2.46, 1 at 2.54, 1 at 2.57, 1 at 2.63, 1 at 2.74, 1 at 2.80, 1 at 3.02", "Re": "1 at 2.53, 1 at 3.00"}}], "dumbbell": "Al and Al share Al's site, 2.57 Å apart.", "the parts' distances from each other, from an antisite's lattice site": [4.28], "other atoms far off any site, with that distance": [["Al", 1.29], ["Al", 0.92]]}}, {"form": 8, "energy, eV": {"r²SCAN": 0.99, "PBEsol": 1.03, "RPBE": 1.01}, "in r²SCAN": {"parts": [{"part": "Re on Al's site", "site's multiplicity and symmetry": "8, m.."}, {"part": "Al interstitial", "neighbours": {"Al": "1 at 2.42, 1 at 2.59, 1 at 2.61, 1 at 2.65, 1 at 2.76, 1 at 2.82, 1 at 2.87, 1 at 2.95", "Re": "1 at 2.43, 1 at 2.69, 1 at 2.88"}}], "the parts' distances from each other, from an antisite's lattice site": [1.68], "other atoms far off any site, with that distance": [["Al", 1.24], ["Re", 0.99], ["Al", 0.89], ["Al", 0.85]]}}], "hops, with energies likewise": [{"hop": 1, "from form": 2, "to form": 2, "moves": ["Al goes 0.77 Å along about ⟨100⟩"], "saddle, eV": {"r²SCAN": 0.0, "PBEsol": 0.02, "RPBE": 0.05}}, {"hop": 2, "from form": 3, "to form": 1, "moves": ["Al goes 0.79 Å", "Al goes 0.64 Å along about ⟨11-1⟩"], "saddle, eV": {"r²SCAN": 0.03, "PBEsol": 0.08, "RPBE": 0.09}}, {"hop": 3, "from form": 3, "to form": 2, "moves": ["Al goes 1.01 Å", "Al goes 0.79 Å along about ⟨012⟩"], "saddle, eV": {"r²SCAN": 0.06, "PBEsol": 0.06, "RPBE": 0.08}, "note": "To within 0.15 Å, its saddle is also that of hop 4, and they share its rate in the diffusion."}, {"hop": 4, "from form": 2, "to form": 3, "moves": ["Al goes 1.14 Å", "Al goes 1.01 Å"], "saddle, eV": {"r²SCAN": 0.06, "PBEsol": 0.06, "RPBE": 0.08}, "note": "To within 0.15 Å, its saddle is also that of hop 3, and they share its rate in the diffusion."}, {"hop": 5, "from form": 4, "to form": 6, "moves": ["Al goes 1.18 Å along about ⟨20-1⟩", "Al goes 1.03 Å along about ⟨01-1⟩, from off the sites to Al's site", "Re goes 0.97 Å, from off the sites to Al's site", "Al goes 0.84 Å"], "saddle, eV": {"r²SCAN": 0.7, "PBEsol": 0.68, "RPBE": 0.66}}, {"hop": 6, "from form": 4, "to form": 2, "moves": ["Re goes 1.06 Å", "Al goes 0.92 Å along about ⟨01-1⟩, from off the sites to Al's site"], "saddle, eV": {"r²SCAN": 0.76, "PBEsol": 0.74, "RPBE": 0.75}, "note": "To within 0.15 Å, its saddle is also that of hop 7, and they share its rate in the diffusion."}, {"hop": 7, "from form": 4, "to form": 2, "moves": ["Re goes 1.06 Å", "Al goes 0.92 Å along about ⟨01-1⟩, from off the sites to Al's site"], "saddle, eV": {"r²SCAN": 0.76, "PBEsol": 0.74, "RPBE": 0.75}, "note": "To within 0.15 Å, its saddle is also that of hop 6, and they share its rate in the diffusion."}, {"hop": 8, "from form": 5, "to form": 2, "moves": ["Re goes 1.06 Å along about ⟨-121⟩", "Al goes 0.91 Å, from off the sites to Al's site", "Al goes 0.78 Å along about ⟨011⟩, from off the sites to Al's site"], "saddle, eV": {"r²SCAN": 0.78, "PBEsol": 0.78, "RPBE": 0.8}}, {"hop": 9, "from form": 4, "to form": 8, "moves": ["Al goes 1.28 Å, from Al's site to off the sites", "Re goes 1.1 Å", "Al goes 1.09 Å along about ⟨01-1⟩, from off the sites to Al's site", "Al goes 0.77 Å"], "saddle, eV": {"r²SCAN": 1.02, "PBEsol": 1.04, "RPBE": 1.02}}, {"hop": 10, "from form": 3, "to form": 7, "moves": ["Re goes 2.45 Å along about ⟨2-10⟩, from off the sites to Al's site", "Al goes 2.29 Å, from Al's site to off the sites", "Al goes 1.83 Å, from Al's site to off the sites", "Al goes 1.37 Å, from off the sites to Al's site", "Al goes 1.3 Å along about ⟨01-1⟩, from Al's site to off the sites"], "saddle, eV": {"r²SCAN": 1.17, "PBEsol": 1.19, "RPBE": 1.17}, "r²SCAN Vineyard prefactor from form 1, THz": 1.5}, {"hop": 11, "from form": 2, "to form": 3, "moves": ["Re goes 3.86 Å", "Al goes 1.03 Å along about ⟨112⟩, from off the sites to Al's site", "Al goes 1.23 Å, from Al's site to off the sites", "Al goes 0.68 Å", "Al swings aside and back"], "saddle, eV": {"r²SCAN": 1.21, "PBEsol": 1.25, "RPBE": 1.22}, "r²SCAN Vineyard prefactor from form 1, THz": 0.88, "note": "To within 0.15 Å, its saddle is also that of hop 12, and they share its rate in the diffusion."}, {"hop": 12, "from form": 3, "to form": 3, "moves": ["Re goes 4.12 Å", "Al goes 1.36 Å, from off the sites to Al's site", "Al goes 1.36 Å, from Al's site to off the sites", "Al goes 1.06 Å along about ⟨01-1⟩, from off the sites to Al's site", "Al swings aside and back"], "saddle, eV": {"r²SCAN": 1.21, "PBEsol": 1.25, "RPBE": 1.22}, "r²SCAN Vineyard prefactor from form 1, THz": 0.87, "note": "To within 0.15 Å, its saddle is also that of hop 11, and they share its rate in the diffusion."}, {"hop": 13, "from form": 3, "to form": 7, "moves": ["Re goes 2.22 Å, from off the sites to Al's site", "Al goes 2.09 Å, from Al's site to off the sites", "Al goes 1.79 Å, from Al's site to off the sites", "Al goes 1.41 Å, from off the sites to Al's site", "Al goes 1.33 Å along about ⟨01-1⟩, from Al's site to off the sites"], "saddle, eV": {"r²SCAN": 1.28, "PBEsol": 1.27, "RPBE": 1.25}, "r²SCAN Vineyard prefactor from form 1, THz": 2.8, "note": "To within 0.15 Å, its saddle is also that of hop 14, and they share its rate in the diffusion."}, {"hop": 14, "from form": 2, "to form": 7, "moves": ["Re goes 2.46 Å, from off the sites to Al's site", "Al goes 2.29 Å along about ⟨1-20⟩, from Al's site to off the sites", "Al goes 1.86 Å, from Al's site to off the sites", "Al goes 1.37 Å along about ⟨01-1⟩, from Al's site to off the sites", "Al goes 0.66 Å along about ⟨01-2⟩"], "saddle, eV": {"r²SCAN": 1.28, "PBEsol": 1.27, "RPBE": 1.25}, "r²SCAN Vineyard prefactor from form 1, THz": 2.8, "note": "To within 0.15 Å, its saddle is also that of hop 13, and they share its rate in the diffusion."}, {"hop": 15, "from form": 8, "to form": 7, "moves": ["Re goes 1.8 Å, from off the sites to Al's site", "Al goes 1.72 Å, from off the sites to Al's site", "Al goes 1.57 Å", "Al goes 1.53 Å along about ⟨10-2⟩, from Al's site to off the sites", "Al goes 1.23 Å, from off the sites to Al's site"], "saddle, eV": {"r²SCAN": 1.42, "PBEsol": 1.4, "RPBE": 1.38}, "r²SCAN Vineyard prefactor from form 1, THz": 2.0, "note": "To within 0.15 Å, its saddle is also that of hop 16, and they share its rate in the diffusion."}, {"hop": 16, "from form": 7, "to form": 6, "moves": ["Re goes 2.57 Å, from Al's site to Al's site", "Al goes 2.37 Å along about ⟨1-20⟩, from off the sites to Al's site", "Al goes 2.22 Å, from Al's site to off the sites", "Al goes 1.83 Å, from off the sites to Al's site", "Al goes 1.32 Å along about ⟨01-1⟩, from off the sites to Al's site"], "saddle, eV": {"r²SCAN": 1.42, "PBEsol": 1.4, "RPBE": 1.38}, "r²SCAN Vineyard prefactor from form 1, THz": 2.0, "note": "To within 0.15 Å, its saddle is also that of hop 15, and they share its rate in the diffusion."}, {"hop": 17, "from form": 5, "to form": 5, "moves": ["Re goes 2.26 Å along about ⟨001⟩", "Al goes 1.57 Å along about ⟨011⟩, from Al's site to off the sites", "Al goes 1.57 Å along about ⟨01-1⟩, from off the sites to Al's site", "Al swings aside and back", "Al goes 1.13 Å along about ⟨01-1⟩, from Al's site to off the sites"], "saddle, eV": {"r²SCAN": 1.63, "PBEsol": 1.72, "RPBE": 1.73}, "r²SCAN Vineyard prefactor from form 1, THz": 24.0}, {"hop": 18, "from form": 4, "to form": 4, "moves": ["Re goes 2.39 Å along about ⟨102⟩", "Al goes 1.58 Å along about ⟨011⟩, from Al's site to off the sites", "Al goes 1.58 Å along about ⟨01-1⟩, from off the sites to Al's site", "Al goes 1.3 Å along about ⟨011⟩, from Al's site to off the sites", "Al goes 1.3 Å along about ⟨01-1⟩, from off the sites to Al's site"], "saddle, eV": {"r²SCAN": 1.7, "PBEsol": 1.72, "RPBE": 1.72}, "r²SCAN Vineyard prefactor from form 1, THz": 100.0}], "directions": {"along a": {"the hops in one period of r²SCAN's route, each in some orientation and sense": [11, 4, 11, 4], "limiting hop": {"r²SCAN": 11, "PBEsol": 12, "RPBE": 12}, "migration barrier, eV": {"r²SCAN": 1.21, "PBEsol": 1.25, "RPBE": 1.22, "spread": "0.04 eV, or 3% of their mean size"}, "activation energy, with its formation, eV": {"r²SCAN": 3.97, "PBEsol": 3.87, "RPBE": 3.89, "spread": "0.10 eV, or 3% of their mean size"}, "r²SCAN migration volume": -3.1, "rates": {"r²SCAN unstable mode, i THz": 1.0, "r²SCAN Vineyard prefactor from form 1, in the fixed cell, THz": 0.88, "modes too soft to be harmonic, which count as 1.0 THz, with a slightly unstable one negative": [0.5], "prefactor with thermal expansion, as used, THz": 0.35, "prefactor in a method with another limiting hop or lowest form, from r²SCAN's vibrations of those, with thermal expansion, as used, THz": {"PBEsol": 0.35, "RPBE": 0.35}, "log10 of the passages over one such saddle each way, per second, over the number of defects in the lowest form": {"100 °C": {"r²SCAN": -4.8, "PBEsol": -5.3, "RPBE": -4.9, "spread": 0.5}, "300 °C": {"r²SCAN": 0.9, "PBEsol": 0.6, "RPBE": 0.8, "spread": 0.3}, "400 °C": {"r²SCAN": 2.5, "PBEsol": 2.2, "RPBE": 2.4, "spread": 0.3}}}, "log10 of the defect's own diffusion coefficient at 300 °C, in cm²/s": {"r²SCAN": -13.8, "PBEsol": -13.6, "RPBE": -13.4}, "limiting saddle, in r²SCAN": {"moving atoms": [{"element": "Re", "off the straight line": 0.16, "neighbours": {"Al": "2 at 2.45, 2 at 2.49, 2 at 2.55"}}, {"element": "Al", "off the straight line": 0.06, "neighbours": {"Re": "1 at 2.49, 1 at 2.54", "Al": "1 at 2.57, 1 at 2.64, 1 at 2.70, 1 at 2.73, 2 at 2.84, 1 at 2.88, 1 at 3.12"}}, {"element": "Al", "off the straight line": 0.07, "neighbours": {"Re": "1 at 2.49, 1 at 2.54", "Al": "1 at 2.57, 1 at 2.64, 1 at 2.70, 1 at 2.73, 2 at 2.84, 1 at 2.88, 1 at 3.12"}}, {"element": "Al", "off the straight line": 0.07, "neighbours": {"Al": "1 at 2.50, 1 at 2.67, 1 at 2.76, 1 at 2.77, 2 at 2.86, 1 at 2.93, 2 at 2.95, 1 at 2.97", "Re": "1 at 2.51"}}, {"element": "Al", "off the straight line": 0.13, "neighbours": {"Re": "1 at 2.45, 2 at 2.63", "Al": "1 at 2.58, 1 at 2.63, 1 at 2.68, 1 at 2.70, 1 at 2.80, 1 at 2.86"}}], "structure": {"elements, in order": "Al192Re33", "positions": [[5.1466, 6.5708, -4.4793], [4.96, 7.265, -9.1037], [2.4645, 6.5635, -4.5038], [3.7969, 4.1638, -3.5851], [3.6748, 9.1494, -7.9072], [3.8032, 4.1586, -0.9015], [3.8008, 8.9135, -5.2923], [5.1692, 4.6289, -6.5234], [2.4329, -4.6427, -11.2439], [2.4004, 4.6549, -6.6708], [5.1695, -4.6371, -11.2477], [2.494, 0.0424, -9.0016], [5.1164, -0.0496, -4.4766], [5.1551, 0.1005, -9.007], [2.4641, 0.0162, -4.5045], [3.7709, -2.4116, -3.6011], [3.8819, 2.5943, -8.022], [3.8171, -2.4467, -0.9225], [3.7858, 2.4013, -5.3588], [5.1777, -1.8902, -6.7834], [2.4256, 1.9184, -2.2305], [2.4362, -1.9034, -6.7573], [5.158, 1.919, -2.2366], [2.4626, -0.0447, 0.0034], [5.1331, -0.018, -13.5084], [5.1208, 0.0068, -0.0008], [2.4601, 0.016, -13.4944], [3.7834, -2.3995, -12.5887], [3.7891, -10.7343, -8.0929], [3.8059, -2.3913, -9.8905], [3.8045, -10.7726, -5.4002], [5.1759, 11.2268, -6.7574], [2.4149, 1.9145, -11.2989], [2.4033, 11.2607, -6.6606], [5.1651, 1.9104, -11.3575], [6.4338, 2.5931, -8.8916], [8.9376, 3.2104, -4.4931], [8.8984, 3.4895, -9.0084], [6.273, 3.2265, -4.4654], [7.5776, 0.8396, -3.5591], [7.7262, 5.8145, -7.8643], [7.5942, 0.8683, -0.8823], [7.6354, 5.6069, -5.2349], [8.9796, 1.3719, -6.765], [6.2343, 5.2157, -2.2317], [6.2424, 1.2994, -6.5497], [8.9681, 5.2056, -2.2709], [6.2594, 3.274, 0.0059], [8.9303, -9.8524, -4.4926], [8.9253, 3.2974, 0.0047], [6.2482, -9.8595, -4.517], [7.5939, 0.9436, -12.7024], [7.5917, -7.4475, -8.095], [7.7199, 0.7081, -10.0873], [7.5979, -7.4525, -5.4114], [8.9619, 1.3538, 2.2475], [6.2256, -7.9177, -2.4728], [6.2253, 1.3483, 2.2515], [8.9943, -7.9437, -2.3252], [10.0591, 6.55, 0.002], [12.7262, -6.5605, -4.4999], [12.7202, 6.599, -0.0022], [10.0713, -6.5696, -4.5075], [11.3964, -8.9893, -3.5989], [11.3786, -4.1564, -8.0936], [11.4092, -8.9835, -0.9071], [11.3962, -4.1501, -5.4108], [12.7508, 4.648, 2.2414], [10.0127, -4.6721, -2.2294], [10.0197, 4.6456, 2.2495], [12.7588, -4.6415, -2.2486], [13.8532, 9.8274, 0.0055], [1.3271, -3.3169, -13.49], [1.3214, 9.9546, -9.0062], [13.8488, -3.2827, -4.4964], [0.0099, -5.7014, -12.5875], [-0.0147, -0.8584, -17.0734], [0.0103, -5.6994, -9.9007], [-0.0073, -0.877, -14.3881], [1.3618, 7.9038, -6.7546], [13.8088, -1.3678, -2.2422], [13.8078, 7.9418, 2.2563], [1.3716, -1.3583, -11.2386], [2.4694, -6.5862, -9.001], [5.1218, -6.5154, -4.5309], [5.1354, -6.5629, -9.0022], [2.4572, -6.4992, -4.5032], [3.7593, 4.2503, -12.76], [3.8007, -4.1572, -8.114], [3.6697, 4.0425, -10.1305], [3.8173, -4.1285, -5.4371], [5.1605, -8.5045, -6.7644], [2.4152, -4.6607, -2.2314], [2.4267, -8.4945, -6.7252], [5.1523, -4.5881, -2.4471], [6.274, -3.2957, -8.9955], [8.9306, -3.305, -4.4918], [8.9322, -3.244, -8.9997], [6.2784, -3.2391, -4.5198], [7.6089, -5.6902, -3.6374], [7.5776, -0.8421, -8.0738], [7.5121, -5.8834, -0.9742], [7.6239, -0.8771, -5.3953], [8.9693, -5.2072, -6.7658], [6.2171, -1.3986, -2.2129], [6.2368, -5.2079, -6.7597], [8.9586, -1.3855, -2.2391], [6.2397, -3.3889, 0.0107], [8.9346, 9.8411, -4.5005], [8.9008, -3.3314, 0.0053], [6.2617, 9.8749, -4.4865], [7.5904, 7.4837, -3.5958], [7.5889, -0.8975, 0.8945], [7.6057, 7.4457, -0.9032], [7.6114, -0.8894, 3.5927], [8.9799, 7.9426, -6.6956], [6.2189, -1.3696, -11.2373], [6.2296, 7.9465, -6.6377], [8.9914, -1.4033, -11.3343], [10.0734, -0.0974, -8.9887], [12.7105, -0.0258, -4.4999], [12.7217, 0.0296, -9.0018], [10.0572, 0.0262, -4.4896], [11.3826, -2.4274, -3.5824], [11.3582, 2.4196, -8.1042], [11.3807, -2.4217, -0.8976], [11.4118, 2.4185, -5.4109], [12.7593, -1.926, -6.7567], [10.0199, 1.9178, -2.2205], [10.0244, -1.93, -6.729], [12.7545, 1.9194, -2.2523], [10.057, -0.0092, 0.0048], [12.7261, -0.006, 4.4987], [12.7201, 0.0026, -0.0016], [10.0677, 0.0284, 4.4937], [11.4021, 10.7343, -3.6069], [11.3845, 2.4103, 0.904], [11.4095, 10.7155, -0.9216], [11.3848, 2.4128, 3.5908], [12.7661, -1.921, 2.2446], [10.033, -11.1926, -2.2416], [10.0231, -1.9305, 2.2424], [12.7672, -11.2305, -2.2539], [13.8519, 3.2675, 0.0015], [1.3234, 3.2808, -4.4889], [1.3362, 3.3064, -8.9932], [13.8486, 3.2716, 4.5022], [-0.0014, 0.8612, -3.5854], [-0.0145, 5.6948, -8.089], [0.0162, 0.8678, -0.9025], [-0.0017, 5.7003, -5.3972], [1.3819, 1.3832, -6.767], [13.824, -7.9368, -2.2393], [13.816, 1.3527, 2.2506], [1.3751, -7.9344, -11.246], [10.0587, -6.5946, -0.0032], [12.7265, 6.545, -4.4994], [12.723, -6.5562, 0.0008], [10.0742, 6.5948, -4.4864], [11.3751, 4.1499, -3.588], [11.3807, -4.1609, 0.9095], [11.3917, 4.1549, -0.9014], [11.4132, -4.1575, 3.5941], [12.7646, 4.6484, -6.7694], [10.0237, 8.4965, -2.2294], [10.0305, 4.6407, -6.6904], [12.767, 8.4885, -2.2585], [13.8548, -3.2917, 0.0039], [1.3376, -3.315, -4.5066], [1.3377, -3.2797, -9.0011], [13.8644, -3.2629, 4.5023], [-0.017, 7.4387, -12.5841], [0.014, -0.8674, -8.0989], [0.0367, 7.4373, -9.8908], [0.0121, -0.8613, -5.4141], [1.375, -5.2066, -6.7757], [13.8156, -1.3628, 6.759], [13.8203, -5.2082, 2.2548], [1.3704, -1.3588, -2.2672], [13.8547, -9.8876, 0.0044], [1.3206, 3.2621, -13.5085], [1.3357, -9.8386, -8.9983], [13.8484, 3.312, -4.4968], [-0.0184, 0.8685, -12.5901], [0.0031, -7.4434, -8.0946], [0.0141, 0.8723, -9.9055], [0.0198, -7.4389, -5.4081], [1.3712, 1.3607, -15.7655], [13.8103, 5.2087, -2.227], [13.8079, 1.3686, -6.7379], [1.3644, 5.2163, -11.3046], [2.4963, 6.3668, -8.9864], [3.8142, 6.8444, -6.7814], [3.8037, 6.2971, -2.2517], [3.7976, 0.3085, -6.7506], [3.7928, -0.2832, -2.2471], [3.7971, -12.8758, -6.7567], [3.7995, -0.2754, -11.2527], [7.6006, 3.5421, -6.732], [7.5925, 2.9987, -2.2401], [7.5911, -9.5859, -6.7446], [7.5806, 3.0129, -11.2135], [11.388, -6.2939, -6.7476], [11.4135, -6.8522, -2.2558], [0.0068, -3.008, -15.7444], [0.0046, -3.5647, -11.2453], [3.8023, -6.2876, -6.7562], [3.794, 6.315, -11.2629], [7.6019, -3.0056, -6.7492], [7.597, -3.5974, -2.2456], [7.5953, -3.0135, 2.2564], [7.5977, 9.5871, -2.2396], [11.387, 0.2808, -6.7523], [11.3827, -0.2863, -2.2467], [11.3901, 0.2758, 2.249], [11.3881, 12.8652, -2.2504], [-0.0188, 3.5634, -6.7405], [0.0068, 3.0051, -2.2488], [11.4042, -6.2934, 2.2555], [11.3887, 6.29, -2.2463], [0.0121, -3.0026, -6.7496], [0.0079, 9.5763, -11.2425], [0.006, -9.5788, -6.7501], [-0.0094, 3.0045, -11.2518], [5.6976, 4.9293, -8.9973]]}}}, "along b": {"the hops in one period of r²SCAN's route, each in some orientation and sense": [15, 14, 6, 9], "limiting hop": {"r²SCAN": 15, "PBEsol": 15, "RPBE": 15}, "migration barrier, eV": {"r²SCAN": 1.42, "PBEsol": 1.4, "RPBE": 1.38, "spread": "0.04 eV, or 3% of their mean size"}, "activation energy, with its formation, eV": {"r²SCAN": 4.19, "PBEsol": 4.03, "RPBE": 4.05, "spread": "0.16 eV, or 4% of their mean size"}, "r²SCAN migration volume": -1.9, "rates": {"r²SCAN unstable mode, i THz": 2.0, "r²SCAN Vineyard prefactor from form 1, in the fixed cell, THz": 2.0, "modes too soft to be harmonic, which count as 1.0 THz, with a slightly unstable one negative": [0.5], "prefactor with thermal expansion, as used, THz": 1.2, "log10 of the passages over one such saddle each way, per second, over the number of defects in the lowest form": {"100 °C": {"r²SCAN": -7.1, "PBEsol": -6.9, "RPBE": -6.6, "spread": 0.5}, "300 °C": {"r²SCAN": -0.4, "PBEsol": -0.3, "RPBE": -0.1, "spread": 0.3}, "400 °C": {"r²SCAN": 1.4, "PBEsol": 1.6, "RPBE": 1.7, "spread": 0.3}}}, "log10 of the defect's own diffusion coefficient at 300 °C, in cm²/s": {"r²SCAN": -15.5, "PBEsol": -15.1, "RPBE": -14.8}, "limiting saddle, in r²SCAN": {"moving atoms": [{"element": "Re", "off the straight line": 0.2, "neighbours": {"Al": "1 at 2.44, 1 at 2.46, 1 at 2.52, 1 at 2.55, 2 at 2.60, 1 at 2.71, 1 at 2.75, 1 at 2.77", "Re": "1 at 3.08"}}, {"element": "Al", "off the straight line": 0.03, "neighbours": {"Re": "1 at 2.44, 1 at 2.76, 1 at 2.86", "Al": "1 at 2.45, 1 at 2.63, 2 at 2.64, 1 at 2.76, 1 at 2.78, 1 at 2.80, 1 at 2.97"}}, {"element": "Al", "off the straight line": 0.07, "neighbours": {"Re": "1 at 2.46, 1 at 2.55, 1 at 2.73", "Al": "1 at 2.52, 1 at 2.60, 1 at 2.63, 1 at 2.74, 1 at 2.79, 1 at 2.82, 1 at 2.94"}}, {"element": "Al", "off the straight line": 0.07, "neighbours": {"Al": "1 at 2.52, 1 at 2.62, 1 at 2.64, 2 at 2.66, 1 at 2.79, 1 at 2.85, 1 at 2.99, 1 at 3.03, 1 at 3.09", "Re": "1 at 2.59"}}, {"element": "Al", "off the straight line": 0.2, "neighbours": {"Re": "2 at 2.60, 1 at 3.01", "Al": "1 at 2.62, 1 at 2.67, 1 at 2.78, 1 at 2.80, 1 at 2.81, 1 at 2.94, 1 at 3.01, 1 at 3.07"}}], "structure": {"elements, in order": "Al192Re33", "positions": [[5.1365, 6.4871, -4.5124], [4.7864, 7.6533, -9.1851], [2.4396, 6.4351, -4.504], [3.8108, 4.1113, -3.5799], [3.5321, 9.2743, -7.7213], [3.7808, 4.169, -0.8862], [3.7696, 8.7718, -5.122], [5.0603, 4.5139, -6.4967], [2.419, -4.6531, -11.2911], [2.3507, 4.6495, -6.7185], [5.1687, -4.6684, -11.2829], [2.463, -0.0821, -8.9814], [5.1214, 0.0367, -4.4939], [5.1363, -0.1296, -8.9748], [2.4553, 0.0165, -4.4895], [3.7787, -2.3441, -3.6555], [3.7951, 2.2669, -8.354], [3.7727, -2.4854, -0.9313], [3.7569, 2.4038, -5.4665], [5.1566, -1.9437, -6.7119], [2.4217, 1.9192, -2.2214], [2.4309, -1.9435, -6.7077], [5.1608, 1.9157, -2.2517], [2.4721, 0.0295, 0.026], [5.1293, 0.0944, -13.4654], [5.1162, -0.0832, 0.0344], [2.4663, 0.074, -13.4471], [3.7933, -2.3168, -12.7087], [3.8089, -10.7102, -8.0651], [3.7985, -2.5039, -9.9823], [3.8153, -10.6233, -5.3559], [5.1529, 11.2742, -6.6572], [2.4355, 1.9094, -11.1859], [2.3608, 11.3642, -6.6177], [5.1895, 1.9379, -11.1767], [6.2305, 3.2336, -8.9653], [8.9163, 3.4038, -4.5269], [8.9417, 2.5192, -8.8763], [6.2975, 3.2684, -4.4987], [7.6254, 0.888, -3.6185], [8.2827, 4.8664, -9.111], [7.5628, 0.8449, -0.9353], [7.4887, 5.8196, -5.8272], [8.9484, 1.2967, -6.5161], [6.2094, 5.1967, -2.2065], [6.1793, 1.38, -6.7745], [8.9565, 5.1975, -2.2312], [6.2629, 3.2961, 0.0005], [8.9464, -9.861, -4.5287], [8.9228, 3.2512, -0.0022], [6.272, -9.7627, -4.4352], [7.6007, 0.9813, -12.7178], [7.5831, -7.446, -8.1095], [7.5248, 0.6753, -10.0972], [7.6505, -7.4207, -5.4128], [8.9619, 1.3668, 2.2728], [6.2726, -7.9127, -1.9729], [6.216, 1.3927, 2.2809], [8.9818, -7.8862, -2.6338], [10.0429, 6.5801, -0.0251], [12.7201, -6.5391, -4.5141], [12.6894, 6.538, -0.017], [10.0917, -6.4654, -4.5434], [11.4095, -9.012, -3.5737], [11.378, -4.1571, -8.1281], [11.0685, -8.9602, -0.879], [11.3912, -4.1212, -5.454], [12.7412, 4.6447, 2.26], [9.9945, -4.6642, -2.2702], [10.0178, 4.6528, 2.2091], [12.7615, -4.6485, -2.227], [13.8321, 9.9051, -0.0028], [1.3199, -3.2538, -13.4678], [1.2881, 9.8683, -9.0062], [13.8466, -3.3127, -4.4885], [0.0172, -5.6972, -12.5927], [0.0156, -0.8456, -17.0566], [-0.0094, -5.7096, -9.9057], [-0.0337, -0.8556, -14.3611], [1.3007, 7.9187, -6.5768], [13.8154, -1.3543, -2.2558], [13.788, 7.9547, 2.2058], [1.3779, -1.3674, -11.2375], [2.4722, -6.5182, -8.9941], [5.1528, -6.7254, -4.4608], [5.1192, -6.5549, -8.999], [2.4975, -6.6771, -4.4488], [3.8343, 4.0653, -12.246], [3.8086, -4.1252, -8.0181], [3.9337, 4.8489, -9.0147], [3.8239, -4.2448, -5.291], [5.1831, -8.4911, -6.7626], [2.4167, -4.6185, -2.3251], [2.4311, -8.4917, -6.7625], [5.152, -4.559, -2.5858], [6.2567, -3.289, -9.0168], [8.9313, -3.3265, -4.5075], [8.9063, -3.2843, -9.0309], [6.3024, -3.2229, -4.5335], [7.5587, -5.7304, -3.5212], [7.6135, -0.8226, -8.0421], [7.5474, -5.6482, -0.7253], [7.5863, -0.8955, -5.3805], [8.9518, -5.1999, -6.7997], [6.2063, -1.3562, -2.2763], [6.2211, -5.216, -6.7174], [8.9511, -1.3721, -2.2457], [6.24, -3.1208, -0.0102], [8.9238, 9.8565, -4.5205], [8.9125, -3.3269, -0.0058], [6.2592, 9.7993, -4.525], [7.5913, 7.3527, -3.6713], [7.6066, -0.8141, 0.961], [7.5818, 7.4217, -0.9481], [7.5842, -0.9102, 3.6586], [9.0022, 8.0004, -6.8074], [6.2099, -1.428, -11.3486], [6.1509, 8.0286, -6.836], [8.9697, -1.3985, -11.2947], [10.0553, 0.0059, -8.9963], [12.7233, 0.0552, -4.4732], [12.7161, -0.0825, -8.9846], [10.0855, -0.0769, -4.476], [11.3986, -2.4365, -3.5779], [11.5105, 2.3585, -8.1396], [11.3612, -2.4324, -0.9131], [11.3662, 2.4308, -5.4431], [12.7621, -1.9237, -6.7221], [10.0113, 1.9233, -2.2789], [10.0121, -1.9236, -6.7676], [12.7634, 1.9185, -2.209], [10.0498, 0.0435, -0.0084], [12.7213, 0.0356, 4.4999], [12.7155, -0.0353, 0.005], [10.0622, -0.0146, 4.487], [11.3989, 10.7454, -3.6348], [11.4011, 2.4099, 0.8912], [11.3643, 10.7062, -0.9483], [11.3868, 2.424, 3.577], [12.761, -1.9182, 2.2902], [10.052, -11.2589, -2.3322], [10.0204, -1.9234, 2.2388], [12.7575, -11.2227, -2.1746], [13.8559, 3.317, -0.0006], [1.3219, 3.2948, -4.4872], [1.3527, 3.2919, -8.9807], [13.8481, 3.2164, 4.4957], [0.0035, 0.8499, -3.5594], [-0.0387, 5.7285, -8.0712], [-0.009, 0.8777, -0.8779], [-0.0587, 5.6785, -5.3743], [1.3805, 1.3692, -6.7843], [13.8007, -7.9496, -2.2872], [13.8153, 1.3546, 2.2269], [1.3587, -7.9373, -11.2058], [10.1386, -6.3997, -0.055], [12.7062, 6.5785, -4.5057], [12.7339, -6.6772, -0.0089], [10.0231, 6.4897, -4.5698], [11.4058, 4.127, -3.5905], [11.4524, -4.1144, 0.9458], [11.3771, 4.1517, -0.9156], [11.3764, -4.192, 3.6239], [12.7519, 4.6443, -6.7189], [9.9958, 8.4657, -2.3042], [10.016, 4.6264, -6.9489], [12.7262, 8.5035, -2.2729], [13.8631, -3.239, 0.0022], [1.325, -3.2567, -4.4953], [1.3479, -3.3255, -8.9874], [13.8528, -3.3039, 4.4905], [0.0209, 7.447, -12.6014], [0.0009, -0.8787, -8.084], [-0.1173, 7.4477, -9.9332], [-0.0028, -0.8551, -5.4089], [1.3921, -5.2117, -6.6873], [13.8089, -1.3629, 6.7196], [13.828, -5.2175, 2.2239], [1.3672, -1.3538, -2.2179], [13.8442, -9.7634, -0.0125], [1.3694, 3.3589, -13.4499], [1.3231, -9.8841, -8.9791], [13.871, 3.2484, -4.4843], [0.0243, 0.8855, -12.5522], [0.0349, -7.4269, -8.0674], [-0.0045, 0.8801, -9.8716], [0.0022, -7.447, -5.388], [1.3836, 1.3944, -15.7079], [13.8205, 5.2112, -2.273], [13.8264, 1.3632, -6.7541], [1.4193, 5.2163, -11.1419], [2.2771, 6.8731, -8.9905], [3.7213, 6.868, -6.792], [3.7838, 6.2847, -2.2643], [3.7837, 0.2507, -6.7452], [3.7837, -0.2726, -2.2314], [3.7984, -12.8105, -6.7009], [3.8187, -0.2916, -11.2168], [7.6163, 3.5191, -6.7919], [7.5838, 3.0048, -2.2531], [7.6004, -9.5703, -6.7508], [7.6683, 2.9938, -11.1882], [11.3774, -6.2855, -6.7728], [11.4199, -6.8498, -2.288], [-0.0003, -2.9889, -15.727], [-0.0009, -3.5651, -11.2371], [3.8077, -6.3049, -6.7264], [3.8254, 6.3461, -11.1479], [7.5891, -3.0093, -6.7678], [7.574, -3.5538, -2.2602], [7.5835, -2.9836, 2.2455], [7.5902, 9.5392, -2.2927], [11.4087, 0.2577, -6.7205], [11.3838, -0.2866, -2.2406], [11.3854, 0.2806, 2.2449], [11.395, 12.8506, -2.257], [-0.0104, 3.5665, -6.7519], [-0.0044, 3.0033, -2.2424], [11.3972, -6.2888, 2.2329], [11.3769, 6.2825, -2.2723], [0.0134, -3.0097, -6.7394], [-0.0169, 9.5879, -11.2577], [0.004, -9.5723, -6.7318], [0.0247, 3.0184, -11.2162], [6.2155, 5.8621, -8.2908]]}}}, "along c": {"the hops in one period of r²SCAN's route, each in some orientation and sense": [17, 8, 11, 3, 8, 17, 8, 11, 3, 8], "limiting hop": {"r²SCAN": 17, "PBEsol": 17, "RPBE": 18}, "migration barrier, eV": {"r²SCAN": 1.63, "PBEsol": 1.72, "RPBE": 1.72, "spread": "0.09 eV, or 5% of their mean size"}, "activation energy, with its formation, eV": {"r²SCAN": 4.39, "PBEsol": 4.35, "RPBE": 4.39, "spread": "0.05 eV, or 1% of their mean size"}, "r²SCAN migration volume": -5.1, "rates": {"r²SCAN unstable mode, i THz": 1.0, "r²SCAN Vineyard prefactor from form 1, in the fixed cell, THz": 24.0, "modes too soft to be harmonic, which count as 1.0 THz, with a slightly unstable one negative": [0.5], "prefactor with thermal expansion, as used, THz": 5.3, "prefactor in a method with another limiting hop or lowest form, from r²SCAN's vibrations of those, with thermal expansion, as used, THz": {"RPBE": 40.0}, "log10 of the passages over one such saddle each way, per second, over the number of defects in the lowest form": {"100 °C": {"r²SCAN": -9.3, "PBEsol": -10.5, "RPBE": -9.6, "spread": 1.2}, "300 °C": {"r²SCAN": -1.6, "PBEsol": -2.4, "RPBE": -1.5, "spread": 0.9}, "400 °C": {"r²SCAN": 0.5, "PBEsol": -0.1, "RPBE": 0.7, "spread": 0.8}}}, "log10 of the defect's own diffusion coefficient at 300 °C, in cm²/s": {"r²SCAN": -16.3, "PBEsol": -16.3, "RPBE": -16.3}, "limiting saddle, in r²SCAN": {"moving atoms": [{"element": "Re", "off the straight line": 0.53, "neighbours": {"Al": "1 at 2.48, 2 at 2.53, 1 at 2.57, 2 at 2.66, 1 at 2.71, 2 at 2.73", "Re": "1 at 3.03"}}, {"element": "Al", "off the straight line": 0.19, "neighbours": {"Re": "1 at 2.53, 1 at 2.56", "Al": "1 at 2.58, 1 at 2.63, 1 at 2.66, 1 at 2.76, 1 at 2.82, 1 at 2.86, 1 at 2.93, 1 at 3.13"}}, {"element": "Al", "off the straight line": 0.19, "neighbours": {"Re": "1 at 2.53, 1 at 2.56", "Al": "1 at 2.58, 1 at 2.63, 1 at 2.66, 1 at 2.76, 1 at 2.82, 1 at 2.86, 1 at 2.93, 1 at 3.13"}}, {"element": "Al", "off the straight line": 0.09, "neighbours": {"Al": "1 at 2.58, 1 at 2.61, 1 at 2.67, 1 at 2.79, 1 at 2.84, 1 at 2.90, 1 at 3.17, 1 at 3.24", "Re": "1 at 2.68, 1 at 2.73, 1 at 3.17"}}, {"element": "Al", "off the straight line": 0.13, "neighbours": {"Al": "1 at 2.54, 1 at 2.60, 2 at 2.65, 1 at 2.71, 1 at 2.79, 1 at 2.86, 1 at 3.06, 1 at 3.08", "Re": "1 at 2.64, 1 at 3.20"}}], "structure": {"elements, in order": "Al192Re33", "positions": [[2.4725, 6.5335, -8.9862], [5.1883, 6.8117, -4.4787], [5.1189, 6.5437, -8.9885], [2.446, 6.747, -4.4724], [3.794, 8.9642, -8.1307], [4.0022, 4.5022, -0.4476], [3.7973, 9.0597, -5.4552], [5.1943, 4.6642, -6.6511], [2.4369, -4.6146, -11.2476], [2.4452, 4.6594, -6.7623], [5.1645, -4.5976, -11.248], [2.4821, 0.0947, -8.9693], [5.1926, -0.1861, -4.5021], [5.1121, 0.085, -8.9695], [2.39, -0.304, -4.5471], [3.8321, -2.4098, -3.5576], [3.8222, 2.5262, -7.8248], [3.832, -2.4099, -0.9414], [3.7563, 1.9886, -4.592], [5.175, -1.8999, -6.7813], [1.485, 1.0758, -2.2512], [2.4222, -1.9166, -6.8071], [5.2661, 2.0599, -2.2505], [2.389, -0.3048, 0.0476], [5.112, 0.0844, -13.5272], [5.1927, -0.187, 0.0031], [2.4821, 0.0961, -13.5273], [3.7975, -2.37, -12.6], [3.7555, -11.1595, -8.909], [3.7979, -2.37, -9.8967], [3.8222, -10.6194, -5.6737], [5.1749, 11.2457, -6.7168], [2.428, 1.936, -11.2482], [2.422, 11.2294, -6.69], [5.1709, 1.9377, -11.2486], [6.2427, 3.2865, -8.9744], [8.9638, 3.3428, -4.5098], [8.9014, 3.2694, -8.9933], [6.3358, 3.3027, -4.5131], [7.5964, 0.8903, -3.5911], [7.5876, 5.7061, -8.1178], [7.5962, 0.8901, -0.9083], [7.6089, 5.7595, -5.4423], [8.961, 1.3864, -6.767], [6.21, 5.1822, -2.2499], [6.195, 1.4066, -6.6441], [8.9881, 5.2388, -2.2495], [6.3355, 3.3026, 0.0136], [8.9013, -9.8769, -4.5047], [8.9636, 3.3429, 0.0105], [6.2426, -9.8584, -4.5235], [7.579, 0.8825, -12.5882], [7.609, -7.3864, -8.0557], [7.5791, 0.8822, -9.9088], [7.5877, -7.4395, -5.3804], [8.961, 1.3865, 2.2677], [6.2007, -7.9423, -2.2495], [6.1949, 1.4066, 2.1451], [8.9157, -7.8968, -2.2495], [10.0812, 6.5633, 0.01], [12.7006, -6.6265, -4.5047], [12.7419, 6.5882, 0.0044], [10.0418, -6.5141, -4.4987], [11.2806, -8.9638, -3.5788], [11.3752, -4.149, -8.0873], [11.2812, -8.9637, -0.9202], [11.4015, -4.1454, -5.3998], [12.7552, 4.6576, 2.1867], [9.9968, -4.621, -2.2496], [10.0207, 4.6697, 2.2916], [12.7403, -4.6271, -2.2498], [13.8474, 9.7888, 0.01], [1.3264, -3.304, -13.4923], [1.3558, 9.907, -8.9876], [13.8519, -3.2129, -4.4907], [-0.0497, -5.655, -12.5922], [-0.0759, -0.9686, -17.2153], [-0.0495, -5.6534, -9.9022], [0.0248, -0.8302, -14.4702], [1.3726, 7.947, -6.793], [13.8218, -1.3415, -2.2497], [13.8062, 7.9434, 2.2669], [1.3891, -1.3399, -11.2488], [2.4465, -6.4003, -9.025], [5.1189, -6.6027, -4.5092], [5.1881, -6.3352, -9.0189], [2.4725, -6.6112, -4.5113], [3.7939, 4.1011, -12.6044], [3.7973, -4.0864, -8.0431], [3.7942, 4.1009, -9.8924], [3.7941, -4.1809, -5.3678], [5.1942, -8.4813, -6.8471], [2.4198, -4.6667, -2.2492], [2.4454, -8.4862, -6.736], [5.1751, -4.6604, -2.2492], [6.2634, -3.3112, -8.9972], [8.92, -3.2905, -4.5042], [8.9216, -3.2538, -9.0018], [6.258, -3.2076, -4.499], [7.5655, -5.6682, -3.6009], [7.5722, -0.8469, -8.0943], [7.5656, -5.6678, -0.8979], [7.6494, -0.8474, -5.4211], [8.9685, -5.1922, -6.7534], [6.2501, -1.3182, -2.2496], [6.2286, -5.1853, -6.6718], [8.9801, -1.3512, -2.2497], [6.2578, -3.2078, -0.0002], [8.9215, 9.8917, -4.496], [8.9199, -3.29, 0.005], [6.2632, 9.8346, -4.5005], [7.6491, 7.4568, -3.5782], [7.6496, -0.8473, 0.9221], [7.6487, 7.4568, -0.921], [7.5722, -0.8472, 3.5953], [8.9685, 7.9536, -6.7444], [6.206, -1.3446, -11.2483], [6.2286, 7.9606, -6.8261], [8.9566, -1.348, -11.2485], [10.042, 0.0185, -9.0], [12.7256, -0.0158, -4.5038], [12.6851, -0.0287, -8.9951], [10.0724, 0.0172, -4.493], [11.3795, -2.4055, -3.5904], [11.4152, 2.4372, -8.1015], [11.3795, -2.4059, -0.9092], [11.397, 2.4328, -5.4146], [12.7546, -1.912, -6.764], [10.0512, 1.9354, -2.2493], [10.0205, -1.9175, -6.751], [12.7735, 1.9296, -2.2498], [10.0723, 0.0167, -0.0061], [12.6854, -0.0284, 4.4959], [12.7256, -0.0159, 0.0045], [10.0421, 0.0192, 4.5008], [11.3889, 10.7247, -3.5893], [11.3966, 2.4323, 0.9151], [11.3889, 10.7243, -0.9105], [11.4159, 2.4374, 3.6021], [12.7548, -1.9119, 2.2656], [10.0167, -11.2149, -2.2494], [10.0206, -1.9177, 2.2522], [12.7737, -11.2527, -2.2505], [13.8784, 3.2686, 0.0228], [1.3739, 3.5244, -4.3796], [1.3551, 3.2271, -8.9506], [13.7484, 3.6462, 4.5528], [-0.1838, 1.3728, -4.2907], [0.0147, 5.6363, -8.1057], [-0.1836, 1.3699, -0.212], [0.0316, 5.7818, -5.4367], [1.4303, 1.3662, -6.6491], [13.7754, -7.8489, -2.2486], [13.7929, 1.3396, 2.1922], [1.3361, -7.8375, -11.2473], [10.0418, -6.5142, -0.0005], [12.7421, 6.5874, -4.5036], [12.7005, -6.6254, 0.0056], [10.0813, 6.563, -4.5093], [11.4253, 4.1665, -3.5929], [11.4013, -4.1447, 0.9013], [11.4253, 4.1671, -0.9054], [11.3754, -4.1495, 3.5888], [12.7554, 4.6576, -6.6866], [10.0352, 8.5129, -2.2497], [10.0208, 4.6697, -6.7908], [12.7637, 8.4899, -2.2497], [13.8517, -3.2125, -0.0083], [1.356, -3.2401, -4.5102], [1.3264, -3.3018, -9.0041], [13.8476, -3.3578, 4.4893], [0.0228, 7.4238, -12.6016], [0.0247, -0.8298, -8.0252], [0.0231, 7.4253, -9.8927], [-0.0755, -0.9691, -5.2788], [1.3727, -5.1989, -6.7063], [13.7968, -1.3807, 6.7487], [13.8063, -5.2026, 2.2323], [1.4046, -1.5156, -2.2501], [13.7485, -9.5025, -0.0528], [1.3551, 3.2271, -13.5457], [1.3741, -9.6232, -9.1182], [13.8786, 3.2699, -4.5218], [0.0089, 0.8617, -12.5952], [0.0316, -7.3655, -8.0629], [0.009, 0.8614, -9.9011], [0.0151, -7.5078, -5.3937], [1.4305, 1.3667, -15.8488], [13.8339, 5.214, -2.2489], [13.7932, 1.34, -6.6925], [1.3899, 5.1843, -11.248], [4.0023, 4.5038, -4.0529], [3.8001, 6.8719, -6.7224], [3.8038, 6.3149, -2.2495], [3.7963, 0.2953, -6.6695], [3.7579, -0.1512, -2.2493], [3.7962, -12.8506, -6.8286], [3.7946, -0.2456, -11.2483], [7.6066, 3.5917, -6.7474], [7.6729, 3.0309, -2.2497], [7.6065, -9.5542, -6.7506], [7.5836, 3.0202, -11.2482], [11.3995, -6.2796, -6.7447], [11.3419, -6.815, -2.2495], [-0.004, -3.0175, -15.735], [-0.0027, -3.5298, -11.2481], [3.8003, -6.2736, -6.775], [3.7938, 6.2826, -11.248], [7.5934, -2.9881, -6.7524], [7.5775, -3.5394, -2.2497], [7.5934, -2.9882, 2.2532], [7.5997, 9.6047, -2.2496], [11.3756, 0.292, -6.7486], [11.4033, -0.2658, -2.2496], [11.3756, 0.292, 2.2495], [11.3847, 12.866, -2.2496], [0.0216, 3.5361, -6.6396], [-0.1189, 3.0447, -2.2497], [11.3996, -6.2796, 2.2454], [11.4109, 6.3014, -2.2496], [-0.004, -3.0174, -6.7612], [-0.0015, 9.543, -11.2482], [0.0218, -9.6094, -6.8575], [0.007, 3.0057, -11.248], [2.9149, 3.1074, -2.2508]]}}}}, "in a cell of 112 sites, which isn't used": {"effective formation energy, eV": {"r²SCAN": 2.75, "PBEsol": 2.63, "RPBE": 2.67}, "migration barrier, eV": {"along a": {"r²SCAN": 1.23, "PBEsol": 1.25, "RPBE": 1.22}, "along b": {"r²SCAN": 1.41, "PBEsol": 1.36, "RPBE": 1.34}, "along c": {"r²SCAN": 1.63, "PBEsol": 1.64, "RPBE": 1.64}}}, "for reference, copper's vacancy, calculated alike": {"migration barrier, eV": {"r²SCAN": 0.81, "PBEsol": 0.82, "RPBE": 0.69}, "activation energy, with its formation, eV": {"r²SCAN": 1.96, "PBEsol": 2.07, "RPBE": 1.68}}, "doubts": ["Some of these results are doubtful; see the notes after them."], "notes_on_the_results": {"doubts": ["The potential's search left paths untried or unsettled that might be lower."]}, "run_times": ["r²SCAN relaxation of the crystal, and its stresses in each functional, in our DFT code (14 atoms): 154 s on 16 vCPUs (Intel Xeon).", "r²SCAN relaxation in our DFT code, 3 runs (112 to 113 atoms): 28 to 333 s each on 16 vCPUs (AMD EPYC, Intel Xeon).", "r²SCAN single point, with a search for lower electronic states, in our DFT code, 28 runs (112 to 225 atoms): 25 to 47 s each on one H100.", "PBEsol single point, with a search for lower electronic states, in our DFT code, 28 runs (112 to 225 atoms): 12 to 19 s each on one H100.", "RPBE single point, with a search for lower electronic states, in our DFT code, 28 runs (112 to 225 atoms): 12 to 33 s each on one H100.", "r²SCAN vibrations in our DFT code, 4 runs (112 to 224 atoms): 17 to 36 s each on one H100.", "search for forms and paths on a learned potential, 2 runs (113 to 225 atoms): 8,527 to 20,677 s each on 16 vCPUs (Intel Xeon).", "r²SCAN single points on proposed structures in our DFT code, 7 runs (113 atoms): 70 to 122 s each on 16 vCPUs (AMD EPYC, Intel Xeon).", "r²SCAN relaxation in our DFT code, 45 runs (113 to 225 atoms): 8 to 22 s each on one H100.", "r²SCAN climbing-image elastic band in our DFT code, 20 runs (113 atoms): 222 to 1,588 s each on 16 vCPUs (AMD EPYC, AMD EPYC 9755, AMD EPYC 9R45, Intel Xeon, Intel Xeon 6975P-C).", "r²SCAN climbing-image elastic band in our DFT code, 54 runs (113 to 225 atoms): 16 to 111 s each on one H100.", "r²SCAN single point, with a search for lower electronic states, in our DFT code, 33 runs (113 atoms): 161 to 576 s each on 16 vCPUs (AMD EPYC, Intel Xeon).", "PBEsol single point, with a search for lower electronic states, in our DFT code, 33 runs (113 atoms): 65 to 272 s each on 16 vCPUs (AMD EPYC, Intel Xeon).", "RPBE single point, with a search for lower electronic states, in our DFT code, 33 runs (113 atoms): 71 to 267 s each on 16 vCPUs (AMD EPYC, Intel Xeon).", "r²SCAN vibrations, for some of the atoms, in our DFT code, 83 runs (113 to 225 atoms): 58 to 199 s each on one H100.", "r²SCAN vibrations, for some of the atoms, in our DFT code, 29 runs (113 to 225 atoms): 1,266 to 6,234 s each on 16 vCPUs (AMD EPYC, Intel Xeon).", "r²SCAN single points on proposed structures in our DFT code, 10 runs (225 atoms): 11 to 28 s each on one H100.", "search for forms and paths on a learned potential (225 atoms): 10,930 s on 32 vCPUs (AMD EPYC)."]}